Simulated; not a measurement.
{"material": "Fddd Ag₂SO₄(011) on Pnma Bi₂S₃(100)", "family": "junctions of semiconductors and insulators", "design": {"substrate": "Bi2S3", "film": "Ag2SO4", "fit": 1}, "method": "One abrupt interface between two stoichiometric slabs in vacuum, at 0 K, with the film strained to the substrate. Indices are on the axes of each space group's standard setting. Each crystal was relaxed beforehand in r²SCAN+rVV10 in VASP. The learned potential PET-MAD ranked its faces and endings, and with D3 chose the arrangement, and but for magnetic metals and some other magnets set the film's thinning and inner displacements and each slab's far face, which DFT holds as they are. r²SCAN+rVV10 in our DFT code (PAW, 480 eV, dipole correction) relaxed up to 6 Å on each side of the interface, and the same atoms of each slab alone, for up to three pairs of endings. The values are those of the pair with the highest work of separation less the cost of its two cuts, which is the potential's less what the bare slabs gain in DFT. Band edges are those of the unstrained bulk crystals in HSE06, plus any spin–orbit shift, lined up by the atoms' potentials in each slab's middle, and followed to the interface along any field there. The spin–orbit shifts of Bi₂S₃ are HSE06's own, on that build. They're how far the whole zone's edges move, against the mean potential, when the coupling is turned on. The spin–orbit shifts of Ag₂SO₄ are from r²SCAN in VASP.", "check_against_measurements": {"summary": "The valence offsets were compared with published measurements on 103 pairs, whatever face was measured, and the conduction offsets on 40, many of them derived from measured gaps. They were 0.91 and 0.93 eV off (root mean square). Half of the valence offsets were within 0.38 eV, but 19 missed by over 1 eV, and the worst by 3.9 eV. Sorted afterwards, those with a face that is said to be made neutral by a partly filled plane, or with a warning of a field, did no better than predicting no change, and those with a gap of over 6 eV were about 1.2 eV off. The work and the dipole are unchecked. About a fifth of the library was added after this comparison: most of its magnets, ordered alloys and semimetals, every crystal of over 24 atoms, and those with Pr, Nd or a noble gas.", "properties": {"valence offset": {"bar": "missed, with a mean error in a change of 0.92 eV, against a bar of 0.35 and 1.76 for predicting no change", "least_change_taken_as_resolved": "0.95 eV"}, "conduction offset": {"bar": "missed, with a mean error in a change of 0.70 eV, against a bar of 0.35 and 1.42 for predicting no change", "least_change_taken_as_resolved": "0.95 eV"}}}, "known_limit": "Our DFT code often warns that a k-mesh, which is shifted off Γ, lacks the crystal's symmetry. For 107 bulk crystals with that warning, the HSE06 gaps were within 0.1 eV of VASP's. Its effect on the slabs is untested.", "warnings": ["Nothing tests how far the two crystals would react in time, or whether this interface could be grown. Other faces, endings or oxygen contents can give very different values."], "caution": "Some of these results are doubtful; see the notes after them.", "substrate": {"formula": "Bi2S3", "space_group": "Pnma", "lattice_lengths_A": [11.379, 3.986, 11.102], "face": "(100)", "cells_in_the_ending": 1, "outer_planes_before_relaxing": "S, Bi at 0.6 Å, S at 1.0 Å, S at 1.9 Å", "on_the_relaxed_bare_face": "each element's outermost atom lies at a depth of 0.0 Å for S and 0.8 Å for Bi", "hse06_gap_eV": 1.47, "r2scan_rvv10_gap_without_spin_orbit_coupling_eV": 1.64, "spin_orbit_coupling_included": true, "bare_ionisation_energy_eV": 6.13, "bare_electron_affinity_eV": 4.66}, "film": {"formula": "Ag2SO4", "space_group": "Fddd", "lattice_lengths_A": [5.774, 10.155, 12.617], "face": "(011)", "cells_in_the_ending": 1, "outer_planes_before_relaxing": "Ag₂O₂, S₂O₄ at 1.4 Å, Ag₂O₂ at 2.8 Å", "on_the_relaxed_bare_face": "each element's outermost atom lies at a depth of 0.0 Å for O, 0.3 Å for Ag and 1.2 Å for S", "note": "The lattice lengths are the unstrained crystal's, and the bare levels the strained film's.", "hse06_gap_eV": 3.16, "r2scan_rvv10_gap_without_spin_orbit_coupling_eV": 1.77, "spin_orbit_coupling_included": true, "bare_ionisation_energy_eV": 6.95, "bare_electron_affinity_eV": 3.79}, "fit": "2 cells of Ag₂SO₄(011) on 2 of Bi₂S₃(100), with [01-1] along [010], in 88.5 Å² and 220 atoms; the film is strained by −1.6% and −3.9% in the plane and +4.8% along its normal", "values": {"valence_offset_eV": -0.04, "conduction_offset_eV": 1.65, "work_of_separation_J_per_m2": 0.68, "shortest_distance_across_A": 2.53, "interface_dipole_eV": 0.77, "alignment": "between types I and II, as the two valence edges are nearly level"}, "standard_errors": {}, "definitions": {"valence_offset_eV": "The film's valence edge less the substrate's.", "conduction_offset_eV": "The film's conduction edge less the substrate's.", "work_of_separation_J_per_m2": "The energy to part the interface into two relaxed slabs, with the film still strained.", "shortest_distance_across_A": "The shortest distance between an atom of the substrate and one of the film.", "interface_dipole_eV": "How far joining raises the film's levels against the substrate's, from where a common vacuum level puts them."}, "search": ["the learned potential PET-MAD, with D3's dispersion, relaxed 32 placings, and has a work of separation of 0.69 J/m² for this one", "Bi₂S₃ ends, before relaxing and in one cell of its face, in S, Bi at 0.6 Å, S at 1.0 Å, S at 1.9 Å", "Ag₂SO₄ ends, before relaxing and in one cell of its face, in Ag₂O₂, S₂O₄ at 1.4 Å, Ag₂O₂ at 2.8 Å"], "other_endings": [], "bonding": "shortest distance across 2.53 Å (Ag–S, the film's atom first); contacts within 1.17 times their covalent radii and 0.7 Å of both atoms' shortest: Ag–S 7.9 per nm² at 2.53–2.67 Å", "structure": {"cell_A": [[7.972, 0.0, 0.0], [0.0, 11.102, 0.0], [0.0, 0.0, 56.0]], "symbols": "S Bi S S Bi Bi S S Bi S S Bi S S Bi Bi S S Bi S S Bi S S Bi Bi S S Bi S S Bi S S Bi Bi S S Bi S S Bi S S Bi Bi S S Bi S S Bi S S Bi Bi S S Bi S S Bi S S Bi Bi S S Bi S S Bi S S Bi Bi S S Bi S Ag Ag O O O O S S O O O O Ag Ag Ag Ag O O O O S S O O O O Ag Ag Ag Ag O O O O S S O O O O Ag Ag Ag Ag O O O O S S O O O O Ag Ag Ag Ag O O O O S S O O O O Ag Ag Ag Ag O O O O S S O O O O Ag Ag Ag Ag O O O O S S O O O O Ag Ag Ag Ag O O O O S S O O O O Ag Ag Ag Ag O O O O S S O O O O Ag Ag Ag Ag O O O O S S O O O O Ag Ag", "substrate_atoms": 80, "positions_from_the_learned_potential_A": [[0.99, 2.11, 6.63], [2.98, 0.49, 7.39], [2.98, 5.05, 7.59], [0.99, 9.66, 8.61], [0.99, 3.84, 8.8], [2.98, 7.55, 9.38], [2.98, 1.47, 9.73], [0.99, 6.19, 10.56], [0.99, 10.81, 10.96], [2.98, 9.01, 11.61], [1.0, 3.41, 12.42], [2.99, 5.19, 13.03], [2.99, 0.63, 13.47], [1.0, 6.98, 14.3], [1.0, 1.94, 14.69], [2.99, 9.17, 15.03], [2.99, 4.12, 15.42], [1.0, 10.47, 16.25], [1.0, 5.91, 16.68], [2.99, 7.69, 17.3], [1.0, 2.14, 18.11], [2.99, 0.36, 18.72], [2.99, 4.92, 19.16], [1.0, 9.67, 19.99], [1.0, 3.62, 20.38], [2.99, 7.49, 20.72], [2.99, 1.43, 21.11], [1.0, 6.18, 21.94], [1.0, 10.74, 22.37], [2.99, 8.96, 22.99], [0.99, 3.51, 23.8], [2.97, 5.33, 24.44], [2.98, 0.66, 24.83], [1.01, 6.92, 25.77], [0.99, 2.03, 25.99], [2.99, 9.27, 26.42], [2.99, 4.13, 26.8], [1.0, 10.61, 27.69], [1.01, 5.78, 28.17], [2.97, 7.65, 28.64], [4.98, 2.11, 6.63], [6.97, 0.49, 7.39], [6.97, 5.05, 7.59], [4.98, 9.66, 8.61], [4.97, 3.84, 8.8], [6.97, 7.55, 9.38], [6.97, 1.47, 9.73], [4.98, 6.19, 10.56], [4.98, 10.81, 10.96], [6.97, 9.01, 11.61], [4.98, 3.41, 12.42], [6.98, 5.19, 13.03], [6.98, 0.63, 13.47], [4.98, 6.98, 14.3], [4.98, 1.94, 14.69], [6.98, 9.17, 15.03], [6.98, 4.12, 15.42], [4.98, 10.47, 16.25], [4.98, 5.91, 16.68], [6.98, 7.69, 17.3], [4.98, 2.14, 18.11], [6.98, 0.36, 18.72], [6.98, 4.92, 19.16], [4.98, 9.67, 19.99], [4.98, 3.62, 20.38], [6.98, 7.49, 20.72], [6.98, 1.43, 21.11], [4.98, 6.18, 21.94], [4.98, 10.74, 22.37], [6.98, 8.96, 22.99], [4.98, 3.49, 23.82], [6.97, 5.31, 24.48], [6.97, 0.67, 24.82], [4.97, 6.98, 25.78], [4.98, 2.02, 26.0], [6.94, 9.24, 26.36], [6.96, 4.1, 26.83], [5.0, 10.49, 27.64], [4.93, 5.81, 28.19], [6.96, 7.6, 28.51], [0.33, 1.43, 49.07], [4.33, 8.4, 49.07], [7.46, 10.58, 49.37], [3.47, 10.34, 49.37], [4.91, 0.89, 48.3], [0.92, 8.93, 48.3], [7.65, 9.76, 48.17], [3.67, 0.07, 48.17], [6.49, 8.86, 47.98], [2.5, 0.97, 48.0], [3.81, 10.33, 46.93], [7.8, 10.6, 46.93], [2.39, 8.4, 46.48], [6.37, 1.42, 46.47], [5.69, 9.79, 45.58], [1.7, 0.02, 45.58], [4.28, 2.29, 45.14], [0.29, 1.98, 45.14], [1.64, 9.2, 44.04], [5.59, 0.58, 44.04], [4.38, 1.44, 43.92], [0.41, 8.38, 43.92], [3.15, 0.62, 43.81], [7.18, 9.23, 43.8], [0.51, 1.98, 42.7], [4.51, 2.28, 42.7], [7.19, 0.01, 42.34], [3.21, 9.82, 42.35], [2.44, 1.48, 41.36], [6.41, 8.33, 41.35], [1.14, 10.62, 41.0], [5.11, 10.31, 41.0], [6.48, 0.87, 39.89], [2.45, 8.91, 39.9], [1.25, 9.77, 39.78], [5.25, 0.05, 39.78], [0.02, 8.94, 39.66], [4.05, 0.91, 39.66], [5.35, 10.31, 38.56], [1.38, 10.61, 38.56], [4.06, 8.34, 38.2], [0.08, 1.49, 38.2], [7.28, 9.81, 37.21], [3.28, 11.1, 37.21], [5.98, 2.29, 36.85], [1.98, 1.99, 36.85], [3.34, 9.2, 35.75], [7.29, 0.58, 35.75], [6.09, 1.44, 35.64], [2.11, 8.38, 35.63], [4.86, 0.62, 35.52], [0.91, 9.23, 35.51], [2.22, 2.0, 34.41], [6.22, 2.3, 34.42], [0.92, 0.04, 34.09], [4.96, 9.82, 34.15], [4.17, 1.7, 33.01], [0.07, 8.18, 33.1], [2.92, 10.79, 32.94], [6.87, 10.42, 32.92], [0.17, 0.8, 31.52], [4.16, 9.03, 31.86], [2.95, 9.91, 31.74], [6.93, 11.03, 31.57], [1.74, 9.05, 31.76], [5.72, 0.78, 31.35], [7.0, 10.0, 30.53], [3.04, 10.67, 30.49], [6.3, 2.7, 30.46], [1.47, 1.16, 29.56], [0.33, 6.98, 49.07], [4.33, 2.85, 49.07], [7.46, 5.03, 49.37], [3.47, 4.79, 49.37], [4.91, 6.44, 48.3], [0.92, 3.38, 48.3], [7.65, 4.21, 48.17], [3.67, 5.62, 48.17], [6.49, 3.31, 47.98], [2.5, 6.52, 48.0], [3.81, 4.78, 46.93], [7.8, 5.05, 46.93], [2.39, 2.84, 46.48], [6.37, 6.97, 46.47], [5.69, 4.24, 45.58], [1.7, 5.57, 45.58], [4.28, 7.84, 45.14], [0.29, 7.53, 45.14], [1.64, 3.65, 44.04], [5.59, 6.14, 44.04], [4.38, 6.99, 43.92], [0.41, 2.82, 43.92], [3.15, 6.17, 43.81], [7.18, 3.68, 43.8], [0.51, 7.53, 42.7], [4.51, 7.83, 42.7], [7.19, 5.56, 42.34], [3.21, 4.27, 42.35], [2.44, 7.03, 41.36], [6.41, 2.77, 41.35], [1.14, 5.07, 41.0], [5.11, 4.76, 41.0], [6.48, 6.43, 39.89], [2.45, 3.36, 39.9], [1.25, 4.22, 39.78], [5.25, 5.6, 39.78], [0.02, 3.39, 39.66], [4.05, 6.46, 39.66], [5.35, 4.76, 38.56], [1.38, 5.06, 38.56], [4.06, 2.79, 38.2], [0.08, 7.04, 38.2], [7.28, 4.26, 37.21], [3.28, 5.55, 37.21], [5.98, 7.84, 36.85], [1.98, 7.54, 36.85], [3.34, 3.65, 35.75], [7.29, 6.14, 35.75], [6.09, 6.99, 35.64], [2.11, 2.82, 35.63], [4.86, 6.17, 35.52], [0.91, 3.68, 35.51], [2.22, 7.5, 34.43], [6.2, 7.82, 34.41], [0.87, 5.49, 33.9], [4.78, 4.32, 33.92], [3.99, 6.91, 32.95], [0.21, 2.74, 32.95], [2.65, 4.7, 32.38], [6.7, 4.69, 32.5], [0.01, 6.44, 31.4], [3.96, 3.12, 31.11], [2.77, 3.99, 31.07], [6.77, 5.6, 31.31], [1.55, 3.16, 30.86], [5.52, 6.39, 31.21], [6.88, 4.76, 30.05], [2.9, 4.96, 29.96], [5.03, 8.91, 29.69], [0.91, 8.85, 29.63]], "relaxed_positions_A": [[0.99, 2.11, 6.63], [2.98, 0.49, 7.39], [2.98, 5.05, 7.59], [0.99, 9.66, 8.61], [0.99, 3.84, 8.8], [2.98, 7.55, 9.38], [2.98, 1.47, 9.73], [0.99, 6.19, 10.56], [0.99, 10.81, 10.96], [2.98, 9.01, 11.61], [1.0, 3.41, 12.42], [2.99, 5.19, 13.03], [2.99, 0.63, 13.47], [1.0, 6.98, 14.3], [1.0, 1.94, 14.69], [2.99, 9.17, 15.03], [2.99, 4.12, 15.42], [1.0, 10.47, 16.25], [1.0, 5.91, 16.68], [2.99, 7.69, 17.3], [1.0, 2.14, 18.11], [2.99, 0.36, 18.72], [2.99, 4.92, 19.16], [1.0, 9.67, 19.99], [1.0, 3.62, 20.38], [2.99, 7.49, 20.72], [2.99, 1.43, 21.11], [1.0, 6.18, 21.94], [1.0, 10.74, 22.37], [2.99, 8.96, 22.99], [0.98, 3.49, 23.78], [2.95, 5.32, 24.45], [2.97, 0.65, 24.8], [1.0, 6.9, 25.78], [0.98, 2.0, 25.96], [2.98, 9.25, 26.45], [2.98, 4.12, 26.81], [1.0, 10.62, 27.7], [1.02, 5.77, 28.2], [2.97, 7.67, 28.66], [4.98, 2.11, 6.63], [6.97, 0.49, 7.39], [6.97, 5.05, 7.59], [4.98, 9.66, 8.61], [4.97, 3.84, 8.8], [6.97, 7.55, 9.38], [6.97, 1.47, 9.73], [4.98, 6.19, 10.56], [4.98, 10.81, 10.96], [6.97, 9.01, 11.61], [4.98, 3.41, 12.42], [6.98, 5.19, 13.03], [6.98, 0.63, 13.47], [4.98, 6.98, 14.3], [4.98, 1.94, 14.69], [6.98, 9.17, 15.03], [6.98, 4.12, 15.42], [4.98, 10.47, 16.25], [4.98, 5.91, 16.68], [6.98, 7.69, 17.3], [4.98, 2.14, 18.11], [6.98, 0.36, 18.72], [6.98, 4.92, 19.16], [4.98, 9.67, 19.99], [4.98, 3.62, 20.38], [6.98, 7.49, 20.72], [6.98, 1.43, 21.11], [4.98, 6.18, 21.94], [4.98, 10.74, 22.37], [6.98, 8.96, 22.99], [4.97, 3.47, 23.8], [6.95, 5.28, 24.49], [6.97, 0.66, 24.79], [4.96, 6.96, 25.78], [4.97, 1.99, 25.97], [6.94, 9.22, 26.37], [6.95, 4.08, 26.85], [4.99, 10.49, 27.62], [4.93, 5.82, 28.21], [6.96, 7.61, 28.51], [0.34, 1.43, 49.05], [4.33, 8.41, 49.05], [7.46, 10.58, 49.35], [3.48, 10.35, 49.35], [4.91, 0.9, 48.29], [0.93, 8.94, 48.28], [7.66, 9.76, 48.15], [3.67, 0.07, 48.15], [6.49, 8.87, 47.97], [2.51, 0.97, 47.98], [3.82, 10.34, 46.92], [7.81, 10.6, 46.92], [2.4, 8.4, 46.46], [6.38, 1.42, 46.45], [5.7, 9.8, 45.56], [1.7, 0.02, 45.56], [4.29, 2.3, 45.12], [0.3, 1.98, 45.12], [1.64, 9.21, 44.02], [5.59, 0.59, 44.02], [4.39, 1.45, 43.91], [0.42, 8.38, 43.9], [3.16, 0.62, 43.79], [7.19, 9.24, 43.78], [0.52, 1.99, 42.68], [4.52, 2.29, 42.69], [7.2, 0.02, 42.32], [3.22, 9.82, 42.33], [2.45, 1.49, 41.34], [6.42, 8.33, 41.33], [1.15, 10.62, 40.98], [5.12, 10.32, 40.98], [6.48, 0.88, 39.88], [2.46, 8.92, 39.88], [1.25, 9.77, 39.76], [5.25, 0.06, 39.76], [0.02, 8.95, 39.64], [4.05, 0.91, 39.64], [5.35, 10.31, 38.54], [1.39, 10.61, 38.54], [4.06, 8.35, 38.18], [0.08, 1.5, 38.18], [7.28, 9.81, 37.19], [3.28, 11.11, 37.19], [5.99, 2.3, 36.83], [1.98, 1.99, 36.83], [3.35, 9.21, 35.73], [7.3, 0.59, 35.73], [6.09, 1.45, 35.62], [2.12, 8.38, 35.61], [4.86, 0.62, 35.5], [0.92, 9.24, 35.49], [2.23, 2.01, 34.38], [6.22, 2.3, 34.4], [0.93, 0.05, 34.1], [4.96, 9.8, 34.15], [4.19, 1.72, 33.0], [0.07, 8.22, 33.1], [2.92, 10.82, 32.94], [6.84, 10.45, 32.93], [0.18, 0.81, 31.55], [4.16, 9.06, 31.85], [2.95, 9.94, 31.75], [6.93, 11.06, 31.58], [1.74, 9.08, 31.76], [5.74, 0.81, 31.33], [7.02, 10.03, 30.54], [3.03, 10.72, 30.5], [6.34, 2.71, 30.43], [1.45, 1.15, 29.59], [0.34, 6.98, 49.05], [4.33, 2.85, 49.05], [7.46, 5.03, 49.35], [3.48, 4.8, 49.35], [4.91, 6.45, 48.29], [0.93, 3.39, 48.28], [7.66, 4.21, 48.15], [3.67, 5.62, 48.15], [6.49, 3.31, 47.97], [2.51, 6.52, 47.98], [3.82, 4.79, 46.92], [7.81, 5.05, 46.92], [2.4, 2.85, 46.46], [6.38, 6.97, 46.45], [5.7, 4.24, 45.56], [1.7, 5.57, 45.56], [4.29, 7.85, 45.12], [0.3, 7.54, 45.12], [1.64, 3.66, 44.02], [5.59, 6.14, 44.02], [4.39, 7.0, 43.91], [0.42, 2.83, 43.9], [3.16, 6.17, 43.79], [7.19, 3.69, 43.78], [0.52, 7.54, 42.68], [4.52, 7.84, 42.69], [7.2, 5.57, 42.32], [3.22, 4.27, 42.33], [2.45, 7.04, 41.34], [6.42, 2.78, 41.33], [1.15, 5.07, 40.98], [5.12, 4.77, 40.98], [6.48, 6.43, 39.88], [2.46, 3.37, 39.88], [1.25, 4.22, 39.76], [5.25, 5.61, 39.76], [0.02, 3.4, 39.64], [4.05, 6.46, 39.64], [5.35, 4.76, 38.54], [1.39, 5.06, 38.54], [4.06, 2.79, 38.18], [0.08, 7.05, 38.18], [7.28, 4.26, 37.19], [3.28, 5.56, 37.19], [5.99, 7.85, 36.83], [1.98, 7.54, 36.83], [3.35, 3.66, 35.73], [7.3, 6.14, 35.73], [6.09, 7.0, 35.62], [2.12, 2.83, 35.61], [4.86, 6.17, 35.5], [0.92, 3.69, 35.49], [2.22, 7.51, 34.41], [6.21, 7.82, 34.38], [0.88, 5.51, 33.91], [4.79, 4.33, 33.94], [3.99, 6.92, 32.95], [0.22, 2.77, 32.97], [2.65, 4.73, 32.39], [6.68, 4.69, 32.5], [-0.0, 6.45, 31.43], [3.99, 3.17, 31.11], [2.77, 4.01, 31.09], [6.76, 5.61, 31.33], [1.56, 3.16, 30.88], [5.51, 6.39, 31.22], [6.89, 4.79, 30.05], [2.88, 4.99, 29.97], [5.06, 8.93, 29.73], [0.89, 8.81, 29.67]], "largest_force_eV_per_A": 0.066}, "notes_on_the_results": {"warnings": ["The joined cell has rearranged, moving an atom of Ag in Ag₂SO₄ by 2.0 Å, and another search could end elsewhere.", "The comparison with measurements had no search of the whole zone, and took every spin–orbit shift from r²SCAN, so it doesn't test how the edges of Bi₂S₃ are found here."]}, "run_times": ["structure search with the learned potential PET-MAD and D3 (220 atoms): 834 s on 16 vCPUs (AMD EPYC).", "r²SCAN+rVV10 potentials and edges of a bulk crystal in our DFT code, 2 runs (14 to 20 atoms): 7 to 10 s each on 16 vCPUs (AMD EPYC, Intel Xeon).", "HSE06 band edges of a bulk crystal in our DFT code (20 atoms): 10 s on 60 vCPUs (AMD EPYC).", "HSE06 band edges of a bulk crystal in our DFT code (14 atoms): 24 s on 16 vCPUs (AMD EPYC).", "r²SCAN+rVV10 relaxation of a slab in our DFT code, 3 runs (80 to 220 atoms): 139 to 1,380 s each on 16 vCPUs (Intel Xeon).", "r²SCAN+rVV10 single point of a slab in our DFT code, 3 runs (80 to 220 atoms): 44 to 456 s each on 16 vCPUs (AMD EPYC, Intel Xeon).", "HSE06 band edges of Bi₂S₃, at listed points and over the zone, in our DFT code (20 atoms): 26 s on 16 vCPUs (AMD EPYC).", "HSE06 band edges of Bi₂S₃ over the zone, without and with spin–orbit coupling, each started from r²SCAN, in our DFT code (20 atoms): 191 s on 16 vCPUs (Intel Xeon).", "HSE06 band edges of Ag₂SO₄, at listed points and over the zone, in our DFT code (14 atoms): 24 s on 16 vCPUs (AMD EPYC)."]}